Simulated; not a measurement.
{"material": "amorphous Si₆₀Ta₃₄Al₆ oxynitride with 10% N", "family": "silicate, aluminate and oxynitride glasses", "design": {"Al": 6, "Mg": 0, "Sr": 0, "La": 0, "Y": 0, "Sc": 0, "Ta": 34, "Ti": 0, "nitrogen": 10}, "nominal_atomic_percent": {"Si": 19.75, "Ta": 11.19, "Al": 1.98, "O": 60.38, "N": 6.71}, "method": "One small cell of this glass, which a learned potential quenched from the melt. r²SCAN in the DFT code relaxed the atoms without spin, in a cell whose volume the potential had set, and HSE06 was run on the result. A gap lies between a cell's highest filled and lowest empty levels at Γ, so tail and defect states count. The formation energy is from the elements' crystals and O₂ and N₂ molecules, with no correction. The quench is many orders of magnitude faster than any real melt's, and the glass has no hydrogen or pores, so a deposited film may be denser or lighter. This composition may crystallise, unmix or lose nitrogen when it is really melted.", "check_against_measurements": "None of these values has been checked against measurements.", "atoms_in_the_cell": {"Al": 2, "N": 5, "O": 50, "Si": 16, "Ta": 9}, "shows_crystalline_order": false, "formation_energy_ev_per_atom": -2.715, "r2scan_gap_ev": 3.416, "hse06_gap_ev": 4.376, "relaxation": {"converged": true, "steps": 7, "energy_change_ev": -0.241, "largest_force_left_ev_per_angstrom": 0.043}, "structure_from_the_learned_potential": {"cubic_cell_side_angstrom": 10.806, "positions_angstrom": {"Al": [[9.402, 2.626, 4.403], [3.163, 0.159, 7.485]], "N": [[9.214, 7.883, 7.338], [5.33, 2.819, 9.813], [8.98, 5.528, 8.11], [7.507, 7.981, 4.888], [1.92, 0.199, 2.501]], "O": [[9.199, 7.235, 10.321], [3.402, 10.289, 0.279], [8.034, 1.798, 3.498], [8.792, 2.812, 8.688], [5.419, 3.908, 2.105], [10.781, 1.498, 4.269], [6.469, 9.195, 7.243], [1.88, 6.341, 0.635], [3.849, 1.775, 7.139], [6.866, 10.552, 2.682], [4.406, 9.578, 2.571], [5.88, 9.694, 0.361], [5.637, 3.394, 6.975], [9.8, 4.084, 3.61], [10.264, 4.243, 10.287], [7.052, 2.452, 1.008], [10.669, 10.776, 10.215], [2.656, 5.927, 8.906], [0.805, 2.326, 9.044], [4.647, 8.507, 9.155], [6.463, 7.919, 2.372], [2.092, 8.081, 7.245], [0.612, 6.051, 7.18], [10.316, 6.406, 2.28], [7.938, 5.907, 3.223], [9.616, 0.499, 7.575], [3.731, 9.841, 6.298], [0.392, 8.909, 1.127], [7.163, 1.159, 7.61], [8.571, 10.468, 4.888], [4.396, 5.288, 10.787], [4.678, 0.194, 8.879], [4.498, 1.234, 2.037], [3.808, 4.896, 5.592], [0.716, 7.516, 9.454], [5.561, 6.276, 4.339], [9.779, 6.153, 5.146], [7.607, 4.684, 10.218], [3.345, 7.461, 5.062], [1.485, 0.722, 6.648], [6.953, 7.305, 8.907], [9.541, 10.745, 2.335], [5.574, 2.543, 4.42], [2.091, 3.926, 10.633], [2.887, 2.015, 4.711], [2.099, 10.434, 8.78], [0.44, 2.053, 0.841], [1.587, 9.495, 4.9], [8.922, 2.62, 6.063], [5.081, 6.899, 6.978]], "Si": [[8.918, 4.304, 9.307], [8.306, 0.179, 3.373], [2.666, 8.703, 5.854], [5.733, 7.958, 8.047], [9.859, 6.314, 6.779], [1.544, 6.913, 8.216], [3.482, 10.749, 1.868], [8.565, 7.08, 8.806], [2.806, 5.392, 10.46], [9.517, 5.653, 3.549], [6.861, 7.013, 3.699], [0.686, 3.15, 10.467], [5.915, 9.368, 1.978], [4.481, 6.403, 5.524], [8.637, 1.822, 7.405], [4.635, 9.864, 10.081]], "Ta": [[0.125, 7.199, 0.536], [5.525, 1.935, 8.22], [1.559, 0.646, 4.596], [6.047, 2.193, 2.549], [4.275, 3.065, 5.646], [0.52, 0.557, 8.513], [5.957, 4.081, 0.211], [0.294, 0.122, 1.294], [8.054, 9.067, 6.173]]}}, "structure_relaxed_by_dft": {"cubic_cell_side_angstrom": 10.806, "positions_angstrom": {"Al": [[9.405, 2.646, 4.378], [3.203, 0.146, 7.473]], "N": [[9.162, 7.873, 7.33], [5.303, 2.861, 9.768], [8.992, 5.524, 8.119], [7.482, 7.988, 4.93], [1.93, 0.183, 2.483]], "O": [[9.173, 7.227, 10.332], [3.425, 10.264, 0.274], [8.029, 1.83, 3.449], [8.828, 2.803, 8.665], [5.4, 3.895, 2.075], [10.785, 1.488, 4.29], [6.483, 9.16, 7.3], [1.817, 6.332, 0.624], [3.903, 1.743, 7.117], [6.879, 10.562, 2.66], [4.424, 9.579, 2.573], [5.895, 9.663, 0.361], [5.655, 3.367, 6.962], [9.794, 4.098, 3.573], [10.28, 4.219, 10.275], [7.011, 2.458, 0.939], [10.744, 10.776, 10.238], [2.615, 5.938, 8.922], [0.839, 2.29, 9.08], [4.639, 8.486, 9.162], [6.473, 7.924, 2.396], [2.075, 8.11, 7.267], [0.599, 6.08, 7.187], [10.269, 6.44, 2.289], [7.911, 5.904, 3.26], [9.676, 0.52, 7.541], [3.728, 9.829, 6.273], [0.387, 8.925, 1.147], [7.199, 1.165, 7.578], [8.538, 10.494, 4.877], [4.379, 5.285, 10.79], [4.748, 0.179, 8.882], [4.51, 1.236, 1.986], [3.812, 4.892, 5.612], [0.688, 7.563, 9.47], [5.536, 6.291, 4.339], [9.755, 6.144, 5.157], [7.623, 4.647, 10.213], [3.311, 7.453, 5.069], [1.503, 0.732, 6.636], [6.919, 7.227, 8.928], [9.531, 10.761, 2.341], [5.573, 2.602, 4.394], [2.099, 3.911, 10.653], [2.902, 1.992, 4.724], [2.154, 10.463, 8.768], [0.422, 2.04, 0.865], [1.562, 9.508, 4.923], [8.926, 2.635, 6.035], [5.064, 6.899, 6.975]], "Si": [[8.944, 4.288, 9.289], [8.296, 0.205, 3.377], [2.643, 8.7, 5.86], [5.724, 7.919, 8.066], [9.847, 6.325, 6.785], [1.511, 6.939, 8.237], [3.497, 10.735, 1.856], [8.541, 7.06, 8.813], [2.778, 5.397, 10.468], [9.511, 5.673, 3.554], [6.846, 7.02, 3.723], [0.694, 3.138, 10.497], [5.928, 9.372, 1.978], [4.455, 6.412, 5.53], [8.681, 1.822, 7.377], [4.655, 9.844, 10.079]], "Ta": [[0.092, 7.223, 0.533], [5.562, 1.917, 8.21], [1.557, 0.655, 4.679], [6.057, 2.203, 2.494], [4.305, 3.07, 5.623], [0.54, 0.538, 8.553], [5.954, 4.087, 0.165], [0.316, 0.123, 1.341], [8.027, 9.088, 6.195]]}}, "run_times": ["a learned potential's quench at 7 K/ps in LAMMPS, 4 melts to a run, 4 runs (401 atoms): 3,564 to 4,106 s each on 4 vCPUs (AMD EPYC).", "a learned potential's quench of 6 small cells in LAMMPS (79 atoms): 267 s on 4 vCPUs (AMD EPYC).", "r²SCAN relaxation, 6 runs (79 to 82 atoms): 32 to 123 s each on 16 vCPUs (AMD EPYC, Intel Xeon).", "r²SCAN single point, 6 runs (79 to 82 atoms): 12 to 17 s each on 16 vCPUs (Intel Xeon).", "HSE06 single point, 6 runs (79 to 82 atoms): 28 to 49 s each on 16 vCPUs (Intel Xeon)."]}